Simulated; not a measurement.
{"formula": "Ac4FeOS6", "space_group": "Cm", "property": "Bader charges", "method": {"name": "r²SCAN, with Bader's analysis of the density", "program": "our DFT code", "known_error": "In our tests on over 100 crystals, our DFT code's and VASP's mean charges of an element differed by 0.01 e in the median, and by about 0.3 e at most, in perchlorates, where our DFT code's match a calculation with all the electrons."}, "notes": ["Sites are numbered by element in the order of the structure's list, and are given only where an element's atoms differ by 0.05 e or more.", "A Bader charge is not an oxidation state: in a salt it's usually smaller, and in an alloy it also counts how the atoms share the space.", "Our own script averages the atoms' charges, and gives any maximum of the density on a bond between two like atoms of a non-metal or metalloid to those atoms.", "The values leave out spin–orbit coupling.", "The remaining notes are on the crystal's structure and ground state.", "r²SCAN can choose the wrong magnetic order, or give one to a crystal that really has none."], "caution": "The crystal's structure or ground state is in some doubt; see the notes after the results.", "structure": {"cell": {"a": 16.982, "b": 9.734, "c": 7.254, "beta": 90.82}, "sites": [["Fe", "2a", 0, 0, 0], ["Fe", "2a", 0.0051, 0, 0.6559], ["Ac", "2a", 0.1968, 0, 0.4201], ["Ac", "2a", 0.3369, 0, 0.9573], ["Ac", "2a", 0.6632, 0, 0.4603], ["Ac", "2a", 0.8001, 0, 0.9281], ["Ac", "4b", 0.0968, 0.2967, 0.922], ["Ac", "4b", 0.4019, 0.2079, 0.4256], ["O", "2a", 0.3334, 0, 0.3036], ["O", "2a", 0.6654, 0, 0.8031], ["S", "2a", 0.1294, 0, 0.0168], ["S", "2a", 0.4715, 0, 0.7008], ["S", "2a", 0.5273, 0, 0.2019], ["S", "2a", 0.8782, 0, 0.5545], ["S", "4b", 0.0653, 0.1913, 0.5369], ["S", "4b", 0.2337, 0.2959, 0.2066], ["S", "4b", 0.266, 0.205, 0.7023], ["S", "4b", 0.4334, 0.3044, 0.0316]], "relaxed_in": "r²SCAN", "starting_structure": "a guess, made by putting other elements into another crystal's structure, and relaxing or resizing it with learned potentials"}, "values": {"mean_charges_e": {"Fe": 0.85, "Ac": 2.13, "O": -1.47, "S": -1.31}, "charges_of_unlike_sites_e": {"Fe1": 0.78, "Fe2": 0.92, "S1": -1.21, "S2": -1.38, "S3": -1.38, "S4": -1.25, "S5": -1.27, "S6": -1.38, "S7": -1.38, "S8": -1.25}, "mean_basin_volumes_Å3": {"Fe": 13.5, "Ac": 23.7, "O": 14.3, "S": 29.5}}, "ground_state": {"method": "r²SCAN", "program": "our DFT code", "energy_above_hull_meV_per_atom": 8, "magnetic_order": "antiferromagnetic"}, "notes_on_the_results": {"notes": ["The remaining notes are on the crystal's structure and ground state.", "The crystal's relaxation began in space group P3m1 with 24 atoms in the primitive cell, and didn't keep that symmetry.", "Without a U, the gap in r²SCAN of a compound with moments on an open d shell can be several times too narrow."]}, "run_times": {"this_property": ["Our DFT code, r²SCAN single point with Bader charges (48 atoms, 36 k-points, spin-polarised): 2.8 min on 16 vCPUs (Intel Xeon)."]}}